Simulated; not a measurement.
{"material": "Fd-3m La₂Hf₂O₇(110) on F-43m CdSe(110)", "family": "junctions of semiconductors and insulators", "design": {"substrate": "CdSe F-43m", "film": "La2Hf2O7", "fit": 1}, "method": "One abrupt interface between two stoichiometric slabs in vacuum, at 0 K, with the film strained to the substrate. Indices are on the axes of each space group's standard setting. Each crystal was relaxed beforehand in r²SCAN+rVV10 in VASP. The learned potential PET-MAD ranked its faces and endings, and with D3 chose the arrangement, and but for magnetic metals and some other magnets set the film's thinning and inner displacements and each slab's far face, which DFT holds as they are. r²SCAN+rVV10 in our DFT code (PAW, 480 eV, dipole correction) relaxed up to 6 Å on each side of the interface, and the same atoms of each slab alone, for up to three pairs of endings. The values are those of the pair with the highest work of separation less the cost of its two cuts, which is the potential's less what the bare slabs gain in DFT. Band edges are those of the unstrained bulk crystals in HSE06, plus any spin–orbit shift from r²SCAN in VASP, lined up by the atoms' potentials in each slab's middle, and followed to the interface along any field there.", "check_against_measurements": {"summary": "The valence offsets were compared with published measurements on 103 pairs, whatever face was measured, and the conduction offsets on 40, many of them derived from measured gaps. They were 0.91 and 0.93 eV off (root mean square). Half of the valence offsets were within 0.38 eV, but 19 missed by over 1 eV, and the worst by 3.9 eV. Sorted afterwards, those with a face that is said to be made neutral by a partly filled plane, or with a warning of a field, did no better than predicting no change, and those with a gap of over 6 eV were about 1.2 eV off. The work and the dipole are unchecked. About a fifth of the library was added after this comparison: most of its magnets, ordered alloys and semimetals, every crystal of over 24 atoms, and those with Pr, Nd or a noble gas.", "properties": {"valence offset": {"bar": "missed, with a mean error in a change of 0.92 eV, against a bar of 0.35 and 1.76 for predicting no change", "least_change_taken_as_resolved": "0.95 eV"}, "conduction offset": {"bar": "missed, with a mean error in a change of 0.70 eV, against a bar of 0.35 and 1.42 for predicting no change", "least_change_taken_as_resolved": "0.95 eV"}}}, "known_limit": "Our DFT code often warns that a k-mesh, which is shifted off Γ, lacks the crystal's symmetry. For 107 bulk crystals with that warning, the HSE06 gaps were within 0.1 eV of VASP's. Its effect on the slabs is untested.", "warnings": ["Nothing tests how far the two crystals would react in time, or whether this interface could be grown. Other faces, endings or oxygen contents can give very different values."], "caution": "Some of these results are doubtful; see the notes after them.", "substrate": {"formula": "CdSe", "space_group": "F-43m", "lattice_lengths_A": [6.111, 6.111, 6.111], "face": "(110)", "cells_in_the_ending": 1, "outer_planes_before_relaxing": "CdSe, CdSe at 2.2 Å", "on_the_relaxed_bare_face": "each element's outermost atom lies at a depth of 0.0 Å for Se and 0.7 Å for Cd", "hse06_gap_eV": 1.39, "r2scan_rvv10_gap_without_spin_orbit_coupling_eV": 1.01, "spin_orbit_coupling_included": true, "bare_ionisation_energy_eV": 6.18, "bare_electron_affinity_eV": 4.79}, "film": {"formula": "La2Hf2O7", "space_group": "Fd-3m", "lattice_lengths_A": [10.736, 10.736, 10.736], "face": "(110)", "cells_in_the_ending": 1, "outer_planes_before_relaxing": "O₂, LaHf at 0.3 Å, O₂ at 0.7 Å, La₂Hf₂O₆ at 2.2 Å (the cut goes through a plane of O₄, and leaves it partly filled, with O₂)", "on_the_relaxed_bare_face": "each element's outermost atom lies at a depth of 0.0 Å for O, 0.2 Å for La and 0.4 Å for Hf", "note": "The lattice lengths are the unstrained crystal's, and the bare levels the strained film's.", "hse06_gap_eV": 5.9, "r2scan_rvv10_gap_without_spin_orbit_coupling_eV": 4.76, "spin_orbit_coupling_included": true, "bare_ionisation_energy_eV": 6.63, "bare_electron_affinity_eV": 0.72}, "fit": "1 cell of La₂Hf₂O₇(110) on 3 of CdSe(110), with [1-10] along [1-1-2], in 79.2 Å² and 176 atoms; the film is strained by −1.4% and −1.4% in the plane and +1.2% along its normal", "values": {"valence_offset_eV": -1.25, "conduction_offset_eV": 3.27, "work_of_separation_J_per_m2": 0.47, "shortest_distance_across_A": 2.15, "interface_dipole_eV": -0.81, "alignment": "straddling (type I), with the lower conduction edge in CdSe and the higher valence edge in CdSe"}, "standard_errors": {}, "definitions": {"valence_offset_eV": "The film's valence edge less the substrate's.", "conduction_offset_eV": "The film's conduction edge less the substrate's.", "work_of_separation_J_per_m2": "The energy to part the interface into two relaxed slabs, with the film still strained.", "shortest_distance_across_A": "The shortest distance between an atom of the substrate and one of the film.", "interface_dipole_eV": "How far joining raises the film's levels against the substrate's, from where a common vacuum level puts them."}, "search": ["the learned potential PET-MAD, with D3's dispersion, relaxed 32 placings, and has a work of separation of 0.52 J/m² for this one", "CdSe ends, before relaxing and in one cell of its face, in CdSe, CdSe at 2.2 Å", "La₂Hf₂O₇ ends, before relaxing and in one cell of its face, in O₂, LaHf at 0.3 Å, O₂ at 0.7 Å, La₂Hf₂O₆ at 2.2 Å (the cut goes through a plane of O₄, and leaves it partly filled, with O₂)"], "other_endings": [], "bonding": "shortest distance across 2.15 Å (O–Cd, the film's atom first); contacts within 1.17 times their covalent radii and 0.7 Å of both atoms' shortest: O–Cd 2.5 per nm² at 2.15–2.29 Å, Hf–Se 1.3 per nm² at 2.96 Å, La–Se 3.8 per nm² at 3.43–3.60 Å", "structure": {"cell_A": [[4.321, 6.111, 0.0], [-8.642, 6.111, 0.0], [0.0, 0.0, 57.6]], "symbols": "Cd Se Cd Se Cd Se Cd Se Cd Se Cd Se Cd Se Cd Se Cd Se Cd Se Cd Se Cd Se Cd Se Cd Se Cd Se Cd Se Cd Se Cd Se Cd Se Cd Se Cd Se Cd Se Cd Se Cd Se Cd Se Cd Se Cd Se Cd Se Cd Se Cd Se Cd Se Cd Se Cd Se O O La Hf O O La La Hf Hf O O O O O O O O O O La La Hf Hf O O O O La La Hf Hf O O O O O O O O O O La La Hf Hf O O O O La La Hf Hf O O O O O O O O O O La La Hf Hf O O O O La La Hf Hf O O O O O O O O O O La La Hf Hf O O O O La La Hf Hf O O O O O O O O La Hf O O", "substrate_atoms": 66, "positions_from_the_learned_potential_A": [[-4.32, 6.59, 8.03], [-2.15, 7.8, 7.29], [-2.16, 9.18, 9.52], [-4.32, 10.71, 9.69], [-4.32, 6.15, 11.84], [-2.16, 7.68, 11.76], [-2.16, 9.17, 13.95], [-4.32, 10.69, 13.95], [-4.32, 6.11, 16.11], [-2.16, 7.64, 16.11], [-2.16, 9.17, 18.27], [-4.32, 10.69, 18.27], [-4.32, 6.11, 20.43], [-2.16, 7.64, 20.43], [-2.16, 9.17, 22.59], [-4.32, 10.69, 22.59], [-4.37, 6.19, 24.66], [-2.13, 7.61, 24.79], [-2.15, 9.09, 26.98], [-4.31, 10.57, 26.7], [-4.1, 6.49, 28.42], [-2.31, 8.04, 29.41], [0.0, 0.48, 8.03], [-6.48, 7.8, 7.29], [2.17, 3.07, 9.52], [0.0, 4.6, 9.69], [0.01, 0.04, 11.84], [-6.48, 7.68, 11.76], [2.16, 3.06, 13.95], [-0.0, 4.58, 13.95], [0.0, 0.0, 16.11], [-6.48, 7.64, 16.11], [2.16, 3.06, 18.27], [-0.0, 4.58, 18.27], [-0.0, 0.0, 20.43], [-6.48, 7.64, 20.43], [2.16, 3.06, 22.59], [-0.0, 4.58, 22.59], [-8.58, 6.17, 24.68], [-6.5, 7.75, 24.84], [2.11, 3.12, 27.1], [-0.03, 4.72, 27.15], [-8.3, 6.01, 28.67], [-6.31, 7.61, 29.15], [0.0, 6.59, 8.03], [-2.15, 1.69, 7.29], [-2.16, 3.07, 9.52], [-4.32, 4.6, 9.69], [0.01, 6.15, 11.84], [-2.16, 1.57, 11.76], [-2.16, 3.06, 13.95], [-4.32, 4.58, 13.95], [0.0, 6.11, 16.11], [2.16, 7.64, 16.11], [-2.16, 3.06, 18.27], [-4.32, 4.58, 18.27], [0.0, 6.11, 20.43], [-2.16, 1.53, 20.43], [-2.16, 3.06, 22.59], [-4.32, 4.58, 22.59], [0.0, 6.04, 24.8], [2.16, 7.59, 24.67], [-2.1, 3.16, 26.65], [-4.32, 4.55, 26.79], [-0.13, 6.76, 28.99], [-1.98, 1.46, 28.64], [2.3, 4.07, 50.3], [-0.07, 0.71, 50.31], [-0.09, 3.26, 50.1], [2.37, 6.09, 49.94], [-2.35, 2.04, 49.71], [0.29, 5.78, 49.71], [-7.45, 6.21, 48.33], [-5.34, 9.2, 48.31], [-3.16, 3.01, 48.13], [-0.89, 6.22, 48.13], [0.9, 2.54, 48.25], [-3.27, 10.08, 48.18], [-0.64, 8.22, 48.25], [-1.77, 4.44, 48.58], [2.92, 5.71, 48.12], [-5.15, 6.82, 48.19], [-2.25, 2.12, 46.62], [-4.08, 4.17, 46.67], [-2.29, 6.7, 46.67], [0.25, 5.65, 46.62], [-2.13, 9.27, 46.4], [0.18, 3.05, 46.17], [2.26, 6.16, 46.21], [-4.31, 6.23, 46.38], [2.39, 4.17, 45.91], [-4.46, 8.22, 45.9], [-6.23, 5.71, 45.9], [-0.14, 0.6, 45.9], [-1.02, 6.19, 44.36], [-3.18, 3.14, 44.36], [-5.34, 9.25, 44.36], [-7.5, 6.19, 44.36], [-1.04, 8.5, 44.36], [-1.01, 3.89, 44.36], [-7.13, 8.22, 44.36], [-3.55, 10.27, 44.36], [-3.57, 5.71, 44.36], [1.53, 6.68, 44.36], [-4.46, 8.22, 42.78], [2.42, 4.17, 42.78], [-0.12, 0.57, 42.78], [-6.24, 5.7, 42.78], [0.06, 3.14, 42.44], [-2.1, 9.25, 42.44], [-4.26, 6.19, 42.44], [2.22, 6.2, 42.44], [-4.07, 4.17, 42.1], [-2.3, 2.11, 42.1], [0.24, 5.7, 42.1], [-2.28, 6.68, 42.1], [-7.5, 6.19, 40.52], [-5.34, 9.25, 40.52], [-3.18, 3.14, 40.52], [-1.02, 6.19, 40.52], [1.12, 2.38, 40.52], [-3.17, 10.0, 40.52], [-0.65, 8.22, 40.52], [-1.39, 4.16, 40.52], [2.91, 5.71, 40.52], [-4.95, 6.68, 40.52], [-2.3, 2.11, 38.94], [-4.07, 4.17, 38.94], [-2.29, 6.68, 38.94], [0.24, 5.7, 38.94], [-2.1, 9.25, 38.6], [0.06, 3.14, 38.6], [2.22, 6.19, 38.6], [-4.26, 6.2, 38.6], [2.41, 4.17, 38.26], [-4.46, 8.22, 38.26], [-6.24, 5.7, 38.26], [-0.12, 0.57, 38.26], [-1.08, 6.22, 36.68], [-3.22, 3.22, 36.66], [-5.31, 9.23, 36.69], [-7.48, 6.16, 36.69], [-1.06, 8.51, 36.64], [-0.97, 3.9, 36.65], [-7.12, 8.2, 36.69], [-3.54, 10.27, 36.71], [-3.57, 5.75, 36.66], [1.47, 6.72, 36.68], [-4.48, 8.22, 35.14], [2.31, 4.27, 35.35], [-0.12, 0.58, 35.11], [-6.25, 5.68, 35.12], [0.29, 3.06, 34.84], [-2.18, 9.27, 34.62], [-4.34, 6.26, 34.61], [2.24, 6.19, 34.83], [-4.07, 4.19, 34.43], [-2.21, 2.22, 34.52], [0.22, 5.68, 34.31], [-2.33, 6.75, 34.3], [-7.52, 6.15, 32.84], [-5.28, 9.06, 32.18], [-3.11, 3.08, 33.0], [-0.94, 6.3, 32.87], [0.98, 2.52, 32.68], [-3.33, 9.99, 32.84], [-0.57, 8.28, 32.77], [-1.88, 4.57, 32.33], [2.8, 5.55, 32.96], [-5.16, 6.75, 32.81], [-2.03, 1.97, 31.71], [0.17, 5.9, 31.14], [-0.16, 3.39, 30.85], [2.33, 6.09, 31.12], [2.08, 4.15, 30.63], [-0.01, 0.01, 30.79]], "relaxed_positions_A": [[-4.32, 6.59, 8.03], [-2.15, 7.8, 7.29], [-2.16, 9.18, 9.52], [-4.32, 10.71, 9.69], [-4.32, 6.15, 11.84], [-2.16, 7.68, 11.76], [-2.16, 9.17, 13.95], [-4.32, 10.69, 13.95], [-4.32, 6.11, 16.11], [-2.16, 7.64, 16.11], [-2.16, 9.17, 18.27], [-4.32, 10.69, 18.27], [-4.32, 6.11, 20.43], [-2.16, 7.64, 20.43], [-2.16, 9.17, 22.59], [-4.32, 10.69, 22.59], [-4.37, 6.2, 24.67], [-2.12, 7.6, 24.76], [-2.12, 9.09, 26.96], [-4.28, 10.57, 26.7], [-4.1, 6.47, 28.44], [-2.29, 8.04, 29.38], [0.0, 0.48, 8.03], [-6.48, 7.8, 7.29], [2.17, 3.07, 9.52], [0.0, 4.6, 9.69], [0.01, 0.04, 11.84], [-6.48, 7.68, 11.76], [2.16, 3.06, 13.95], [0.0, 4.58, 13.95], [0.0, 0.0, 16.11], [-6.48, 7.64, 16.11], [2.16, 3.06, 18.27], [0.0, 4.58, 18.27], [0.0, 0.0, 20.43], [-6.48, 7.64, 20.43], [2.16, 3.06, 22.59], [0.0, 4.58, 22.59], [-8.57, 6.17, 24.69], [-6.49, 7.76, 24.84], [2.12, 3.13, 27.14], [-0.01, 4.73, 27.15], [-8.33, 6.02, 28.69], [-6.3, 7.59, 29.14], [0.0, 6.59, 8.03], [-2.15, 1.69, 7.29], [-2.16, 3.07, 9.52], [-4.32, 4.6, 9.69], [0.01, 6.15, 11.84], [-2.16, 1.57, 11.76], [-2.16, 3.06, 13.95], [-4.32, 4.58, 13.95], [0.0, 6.11, 16.11], [2.16, 7.64, 16.11], [-2.16, 3.06, 18.27], [-4.32, 4.58, 18.27], [0.0, 6.11, 20.43], [-2.16, 1.53, 20.43], [-2.16, 3.06, 22.59], [-4.32, 4.58, 22.59], [0.03, 6.04, 24.82], [2.17, 7.59, 24.65], [-2.06, 3.16, 26.65], [-4.29, 4.55, 26.77], [-0.1, 6.75, 29.05], [-1.97, 1.48, 28.64], [2.3, 4.06, 50.34], [-0.08, 0.69, 50.34], [-0.1, 3.24, 50.14], [2.36, 6.07, 49.98], [-2.36, 2.02, 49.75], [0.29, 5.76, 49.75], [-7.46, 6.19, 48.36], [-5.35, 9.19, 48.35], [-3.16, 2.99, 48.17], [-0.9, 6.2, 48.16], [0.89, 2.52, 48.29], [-3.28, 10.06, 48.22], [-0.65, 8.2, 48.28], [-1.78, 4.42, 48.62], [2.91, 5.69, 48.16], [-5.15, 6.8, 48.23], [-2.26, 2.1, 46.66], [-4.09, 4.15, 46.71], [-2.3, 6.68, 46.71], [0.24, 5.63, 46.66], [-2.14, 9.25, 46.44], [0.18, 3.03, 46.21], [2.26, 6.14, 46.25], [-4.31, 6.21, 46.42], [2.38, 4.15, 45.94], [-4.47, 8.2, 45.94], [-6.24, 5.69, 45.94], [-0.14, 0.58, 45.94], [-1.03, 6.17, 44.4], [-3.19, 3.12, 44.4], [-5.35, 9.23, 44.4], [-7.51, 6.17, 44.4], [-1.04, 8.48, 44.4], [-1.01, 3.87, 44.4], [-7.14, 8.21, 44.4], [-3.56, 10.26, 44.4], [-3.58, 5.69, 44.4], [1.52, 6.66, 44.4], [-4.46, 8.2, 42.82], [2.41, 4.15, 42.82], [-0.13, 0.56, 42.82], [-6.25, 5.68, 42.82], [0.05, 3.12, 42.48], [-2.11, 9.23, 42.48], [-4.27, 6.18, 42.48], [2.21, 6.18, 42.48], [-4.08, 4.15, 42.14], [-2.3, 2.09, 42.14], [0.24, 5.69, 42.13], [-2.29, 6.67, 42.14], [-7.51, 6.17, 40.56], [-5.35, 9.23, 40.56], [-3.19, 3.12, 40.56], [-1.03, 6.17, 40.56], [1.12, 2.37, 40.56], [-3.17, 9.98, 40.56], [-0.66, 8.21, 40.56], [-1.4, 4.15, 40.56], [2.9, 5.69, 40.56], [-4.96, 6.66, 40.56], [-2.3, 2.09, 38.98], [-4.07, 4.15, 38.98], [-2.29, 6.67, 38.98], [0.23, 5.68, 38.98], [-2.11, 9.23, 38.64], [0.05, 3.12, 38.64], [2.21, 6.18, 38.64], [-4.27, 6.18, 38.64], [2.4, 4.15, 38.3], [-4.46, 8.2, 38.3], [-6.25, 5.69, 38.29], [-0.13, 0.55, 38.3], [-1.09, 6.2, 36.75], [-3.22, 3.19, 36.71], [-5.31, 9.21, 36.73], [-7.49, 6.14, 36.73], [-1.07, 8.49, 36.67], [-0.98, 3.88, 36.68], [-7.12, 8.17, 36.72], [-3.55, 10.24, 36.73], [-3.59, 5.73, 36.69], [1.46, 6.7, 36.71], [-4.5, 8.19, 35.15], [2.32, 4.25, 35.38], [-0.13, 0.55, 35.14], [-6.26, 5.66, 35.15], [0.27, 3.05, 34.88], [-2.19, 9.24, 34.67], [-4.35, 6.23, 34.65], [2.23, 6.18, 34.87], [-4.09, 4.16, 34.46], [-2.22, 2.19, 34.54], [0.22, 5.65, 34.33], [-2.33, 6.72, 34.32], [-7.53, 6.13, 32.88], [-5.29, 9.04, 32.28], [-3.13, 3.05, 33.02], [-0.96, 6.27, 32.91], [0.95, 2.5, 32.71], [-3.33, 9.97, 32.85], [-0.58, 8.24, 32.79], [-1.88, 4.53, 32.36], [2.81, 5.53, 32.99], [-5.17, 6.72, 32.84], [-2.08, 1.94, 31.71], [0.16, 5.88, 31.15], [-0.17, 3.34, 30.89], [2.32, 6.06, 31.17], [2.09, 4.12, 30.65], [-0.03, 0.06, 30.8]], "largest_force_eV_per_A": 0.026}, "notes_on_the_results": {"warnings": ["La₂Hf₂O₇'s bare levels, and so the dipole, are those of its partly filled plane, and may be far from a real surface's. So may the line-up, where the crystals hardly bond."]}, "run_times": ["structure search with the learned potential PET-MAD and D3 (176 atoms): 413 s on 16 vCPUs (AMD EPYC).", "r²SCAN+rVV10 potentials and edges of a bulk crystal in our DFT code, 2 runs (2 to 22 atoms): 6 to 9 s each on 16 vCPUs (AMD EPYC, Intel Xeon).", "HSE06 band edges of a bulk crystal in our DFT code (2 atoms): 11 s on 16 vCPUs (Intel Xeon).", "HSE06 band edges of a bulk crystal in our DFT code (22 atoms): 20 s on 60 vCPUs (AMD EPYC).", "r²SCAN+rVV10 relaxation of a slab in our DFT code, 3 runs (66 to 176 atoms): 38 to 1,184 s each on 16 vCPUs (AMD EPYC, Intel Xeon).", "r²SCAN+rVV10 single point of a slab in our DFT code, 3 runs (66 to 176 atoms): 79 to 311 s each on 16 vCPUs (AMD EPYC, Intel Xeon)."]}